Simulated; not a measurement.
{"series": "Adsorption of the compounds M(NMe2)4 on bare anatase TiO₂(101)", "what_changes": "the central atom M", "about": "These values are gathered from the members' own records, and the series may have further members that aren't given here. A pair of members is compared in the methods that have both. The methods disagree on it if two put it in opposite orders, each by more than any stated margin, and it's otherwise too close to tell if one is within that margin. Signs are counted likewise. A percentage is null where the mean size is within the margin. Agreement between methods doesn't show that they're right.", "quantities": [{"quantity": "adsorption energy, in eV", "methods_and_checks": ["Plane-wave PAW DFT, with one adsorbate in a periodic slab's cell. A learned potential proposed the poses, r²SCAN+rVV10 relaxed the best, and the other functionals took its lowest structure, which they relaxed again on metals and left as it was elsewhere, so another form may be lower in them. Each value is for the lowest structure found in which the adsorbate stays whole, counted from the clean slab and the free adsorbate, and is negative for binding. A member that reacted in every start, or in effect in its lowest structure, is missing. Reactions weren't searched for and no barrier was calculated, so a member with no remark on a lower product may be only metastable too. Members can also differ in their cell, as each one's coverage shows, and unlike surfaces in their slab's thickness and in how fully they're ended."], "members": [{"member": "Ti(NMe2)4", "note": "0.5 per nm²; N bonded to the surface's Ti at 2.09 Å, with 2 Ti–N bonds much stretched; the search also met a lower product of a reaction, at -2.43 eV in r²SCAN+rVV10; its class is unchecked against measurements; its own record has a doubt", "r²SCAN+rVV10": -2.13, "rev-vdW-DF2": -1.58, "RPBE-D3": -1.62, "HSE06-D3": -2.25, "ωB97M-V": -2.1}, {"member": "Zr(NMe2)4", "note": "0.5 per nm²; Zr bonded to the surface's O at 2.10 Å, with 2 Zr–N bonds much stretched; its class is unchecked against measurements; its own record has a doubt", "r²SCAN+rVV10": -3.77, "rev-vdW-DF2": -3.05, "RPBE-D3": -2.94, "HSE06-D3": -3.93, "ωB97M-V": -3.95}, {"member": "Sn(NMe2)4", "note": "0.5 per nm²; N bonded to the surface's Ti at 2.27 Å; its class is unchecked against measurements", "r²SCAN+rVV10": -2.5, "rev-vdW-DF2": -2.09, "RPBE-D3": -2.2, "HSE06-D3": -2.62, "ωB97M-V": -2.54}, {"member": "Hf(NMe2)4", "note": "0.5 per nm²; Hf bonded to the surface's O at 2.08 Å, with 1 Hf–N bond much stretched; its class is unchecked against measurements; its own record has a doubt", "r²SCAN+rVV10": -3.63, "rev-vdW-DF2": -2.91, "RPBE-D3": -2.78, "HSE06-D3": -3.81, "ωB97M-V": -3.84}], "agreement": {"margin": 0.05, "all methods": {"on_each_member's_sign": {"agree": 4, "disagree": 0}, "on_each_pair's_order": {"agree": 6, "disagree": 0}}, "rev-vdW-DF2 against r²SCAN+rVV10": {"on_each_member's_sign": {"agree": 4, "disagree": 0}, "on_each_pair's_order": {"agree": 6, "disagree": 0}, "mean_difference": 0.6, "mean_absolute_difference_as_percent_of_the_mean_size": 20.0, "mean_absolute_difference_in_changes_between_members_as_percent_of_their_mean_size": 18.2}, "RPBE-D3 against r²SCAN+rVV10": {"on_each_member's_sign": {"agree": 4, "disagree": 0}, "on_each_pair's_order": {"agree": 6, "disagree": 0}, "mean_difference": 0.622, "mean_absolute_difference_as_percent_of_the_mean_size": 20.7, "mean_absolute_difference_in_changes_between_members_as_percent_of_their_mean_size": 32.6}, "HSE06-D3 against r²SCAN+rVV10": {"on_each_member's_sign": {"agree": 4, "disagree": 0}, "on_each_pair's_order": {"agree": 6, "disagree": 0}, "mean_difference": -0.145, "mean_absolute_difference_as_percent_of_the_mean_size": 4.8, "mean_absolute_difference_in_changes_between_members_as_percent_of_their_mean_size": 3.6}, "ωB97M-V against r²SCAN+rVV10": {"on_each_member's_sign": {"agree": 4, "disagree": 0}, "on_each_pair's_order": {"agree": 6, "disagree": 0}, "mean_difference": -0.1, "mean_absolute_difference_as_percent_of_the_mean_size": 3.8, "mean_absolute_difference_in_changes_between_members_as_percent_of_their_mean_size": 14.2}}}]}